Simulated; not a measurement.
{"series": "Thermal ALD from TiI4 and SiH2Cl2", "what_changes": "the film or its face", "about": "These values are gathered from the members' own records, and the series may have further members that aren't given here. A pair of members is compared in the methods that have both. The methods disagree on it if two put it in opposite orders, each by more than any stated margin, and it's otherwise too close to tell if one is within that margin. Signs are counted likewise. A percentage is null where the mean size is within the margin. Agreement between methods doesn't show that they're right.", "quantities": [{"quantity": "the width of the film's window of self-limited growth up to 400 °C, in K (25 for each temperature in it)", "methods_and_checks": ["Our own mean-field simulations of thermal ALD on one face of the film, every 25 °C from 50 to 650 °C, with rate constants from plane-wave DFT: rev-vdW-DF2's structures and vibrations, and each functional's single points. The model has only the film's own surface and buries free carbon only where a quantity says so, so it can miss the decomposition that ends a real window. It assumes that by-products never return, so that an uphill cycle can run, that a dose of Si or B limits itself, and that just one layer of a compound film can react in a cycle, and mixes freely. It also assumes that H and a co-reactant's own species don't crowd the precursor's, though in DFT's layers they do. Many windows rest on that, so a note gives rev-vdW-DF2's value with shared crowding where it differs. Each cycle has its own list of steps, whose choice can change a carbon-bearing precursor's growth hundreds of times, and decide whether there is any. A full layer can jam, since a step's products need their whole size in it, which can give a false lack of growth. Growth can be very sensitive to those sizes: making one residue 7% smaller cut one cycle's a hundredfold, and giving fragments that differ only in H their own sizes, in place of one, moved some onsets by over 200 K, in several functionals alike. Growth counts as the film's where it's near its composition, the precursor doesn't go on depositing with its residues, and no one foreign solid stays favoured, with over one atom a nm² of its foreign elements on the face, through all the doses (in unlimited growth, the precursor's) of the last cycle, or of most of the last ones where they swing. One usually is after some dose, so a real film may be impure. Growth doesn't count as self-limited where a longer dose of the precursor, or of a co-reactant with Al or Zn, was found to raise the deposit steeply, to several layers. All four functionals put every checked deposition from a halide, a carbonyl or RuO4 too far uphill, by about half of its enthalpy's mean size, so a lack of growth, or etching, may be false even where they agree. This model missed our pass mark against published processes (70% of each outcome right, and temperatures within 50 K, better than guessing their median and 75% in order). So did an earlier version, whose cases guided its changes. It ran at its own doses, on flat faces, and is fitted to no case, but wasn't built blind to any. Growth counted, self-limited or not, at any temperature that the paper tried, unless one foreign solid stayed favoured. The figures are rev-vdW-DF2's. Its new cases are too few for a pass. Of 6 processes that grew the metal, it grew it in 3, but all of those are just old cases with one more dose. In 6 that grew an oxide or a nitride, it grew no metal, but nothing else either. For 7 precursors, its temperatures of decomposition were a mean 219 K from the published ones (42% of the absolute temperature; +162 K with its sign), or 120 K (23%; +40 K) if their carbon can become graphite, against 85 K for guessing their median. Many of the published ones are only upper bounds, and one is disputed. On the old cases, which are no test of the changes, it grew the metal in 19 of the 24 that did (RPBE in 4, and rev-vdW-DF2 in 2 if every adsorbate crowds every other), and wrongly in 3 of the 11 that didn't. It was off by 78 K (16%; +58 K) in 18 lowest reported temperatures of growth, against 47 K for guessing, and by 267 K (50%; +255 K) in 8 of decomposition, or 126 K (24%; +37 K) with graphite, against 86 K. Temperatures outside 50 to 650 °C count as those ends, and without graphite 9 of the 15 precursors didn't decompose below 650 °C. Most of the processes that grew the metal burn the ligands of Ru, Rh or Ir, and none confirms the model's growth from a chloride, or of a silicide or an aluminide. The model also missed our pass mark on published processes for Co, Cu, Ni, Pt, W and four nitrides, with no silicide or aluminide among them. They were listed beforehand, but the model was then changed after runs on closely related cycles, and a few weren't calculated. In rev-vdW-DF2 it grew the metal in 13 of 15 that did (7 if every adsorbate crowds every other, and 4 in RPBE), though two of those were only a Cu precursor's own decomposition. The count stayed at 13 until more of nitrogen's steps were added, which made it 14, but that came after these results had been seen, so the gain is no test. It grew the metal in just 2 of 12 more that had been set aside as poorer tests. It grew a conducting nitride in 2 of 10 that did, and only from 450 °C. Of 28 that gave an oxide, another nitride or nothing, it wrongly grew the conductor in 11 (4 with that crowding), and nothing in 14. With O₂ or O₃ as the only co-reactant, all 12 processes of Co, Cu, Ni and W really gave oxides, but it gave the metal in 7. It was off by a mean 122 K (23% of the absolute temperature; +89 K with its sign) in 11 lowest reported temperatures of growth, most of all on the nitrides, against 79 K for guessing their median. In 11 temperatures of decomposition, many only bounds and none on Cu or Ni, it was off by 264 K (51%; +264 K), or 135 K (26%; +84 K) with graphite, against 66 K. Those figures count as 650 °C the 2 that didn't grow below that, and the 7 that didn't decompose (1 with graphite)."], "members": [{"member": "C49-TiSi₂(021)", "note": "Up to 400 °C the film is etched as TiI3 (which is assumed to be as volatile as TiBr3) in only some functionals (400 °C in RPBE), so that may be their error.", "rev-vdW-DF2": 0.0, "r²SCAN+rVV10": 0.0, "optB88-vdW": 0.0, "RPBE": 0.0}, {"member": "C54-TiSi₂(111)", "note": "Up to 400 °C the film is etched as TiI3 (which is assumed to be as volatile as TiBr3) in only some functionals (400 °C in r²SCAN+rVV10), so that may be their error. Near or below the simulated amounts of Si*, DFT's layers rebuild the face or react, so their saturation is unsure, and a real face may go on reacting.", "rev-vdW-DF2": 0.0, "r²SCAN+rVV10": 0.0, "optB88-vdW": 0.0, "RPBE": 0.0}, {"member": "C54-TiSi₂(131)", "note": "With shared crowding, 0 K. TiI3 (which is assumed to be as volatile as TiBr3) leaves as fast as its vapour pressure in the model allows at 200 °C in r²SCAN+rVV10. That rate is an upper bound, and the pressure can be several powers of ten off, so any etching, onset or end of growth there is unsure. Up to 400 °C the film is etched as TiI3 (which is assumed to be as volatile as TiBr3) in only some functionals (375 to 400 °C in RPBE), so that may be their error. Near or below the simulated amounts of Si*, DFT's layers rebuild the face or react, so their saturation is unsure, and a real face may go on reacting."}, {"member": "TiSi(210)", "rev-vdW-DF2": 0.0, "r²SCAN+rVV10": 0.0, "optB88-vdW": 0.0, "RPBE": 0.0}, {"member": "Ti₅Si₃(0001)", "note": "In RPBE the equations couldn't be integrated at some temperatures up to 400 °C, which count as giving no growth. At 175 and 250 to 275 °C in RPBE the cycles don't settle, but swing, and their mean is given. Such swings need the model's uniform layer, and may not be real. In rev-vdW-DF2 at 275 to 400 °C a dose converts or removes nearly all of the main solid in the one layer within reach, so with a deeper reach it might go on.", "rev-vdW-DF2": 0.0, "r²SCAN+rVV10": 0.0, "optB88-vdW": 0.0, "RPBE": 0.0}]}]}